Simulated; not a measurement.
{"formula": "LiSr3OsO6", "space_group": "R-3c", "property": "magnetic ground state among collinear orders", "method": {"name": "r²SCAN", "program": "dft", "known_error": "On insulators without a U in our tests, it told rightly whether a magnet has a net moment or is an antiferromagnet in 124 of 135, missed measured ordered moments by 0.4 μB on average, and gave an order to 9 of 22 that really have none. Its competing phases and elements may have used any of our builds. Put on one zero, their energies agreed within 0.13 meV per atom in nine of ten, but about one magnetic run in fifty ended in another state."}, "notes": ["The moments are spins alone, and a site's is that within a sphere whose radius is about 0.4 of its atom's shortest bond. That holds only a third to three quarters of a 4d or 5d ion's spin.", "The values with spin–orbit coupling rest on a further run, with no atom moved and the spins started along c. All the others leave it out.", "With spin–orbit coupling a gap in r²SCAN is usually too narrow, so it needn't be nearer the real one than the gap without.", "The magnetic orders were compared without spin–orbit coupling, which is strong on Os, and can change which is lowest."], "caution": "Some of these results are doubtful; see the notes after them.", "structure": {"cell": {"a": 9.672, "c": 11.131}, "sites": [["Li", "6a", 0, 0, 0.25], ["Sr", "18e", 0.357, 0, 0.25], ["Os", "6b", 0, 0, 0], ["O", "36f", 0.0218, 0.1742, 0.3948]], "relaxed_in": "r²SCAN", "starting_structure": "a guess, made by putting other elements into another crystal's structure, and relaxing or resizing it with learned potentials"}, "values": {"magnetic_order": "antiferromagnetic", "kind_of_order_is_decided_in_this_method": true, "net_moment_μB_per_formula_unit": 0.0, "site_moments_μB": {"Os": [1.34, -1.34], "O": [0.11, -0.11]}, "with_spin_orbit": {"sizes_of_spin_moments_μB": {"Os": 1.3}}, "without_it_on_the_same_k_points": {"sizes_of_spin_moments_μB": {"Os": 1.34}}, "list_of_orders": [{"order": "the ground state's order (spins opposed in all of the Os–Os pairs at 5.57 Å, all at 5.88 Å and none at 6.70 Å)", "energy_meV_per_magnetic_atom": -40}, {"order": "spins opposed in all of the Os–Os pairs at 5.57 Å, 1/3 at 5.88 Å and 2/3 at 6.70 Å", "energy_meV_per_magnetic_atom": -30}, {"order": "spins opposed in half of the Os–Os pairs at 5.57 Å, half at 5.88 Å and all at 6.70 Å", "energy_meV_per_magnetic_atom": -23}, {"order": "spins opposed in half of the Os–Os pairs at 5.57 Å, half at 5.88 Å and 1/3 at 6.70 Å", "energy_meV_per_magnetic_atom": -21}, {"order": "parallel spins", "energy_meV_per_magnetic_atom": 0}]}, "ground_state": {"method": "r²SCAN", "program": "dft", "energy_above_hull_meV_per_atom": 0}, "notes_on_the_results": {"notes": ["By their coarse meshes of k-points, the list's energies can be several meV off.", "Spins are opposed in all of the Os–Os pairs at 5.57 Å and in all at 5.88 Å. The spins form alternating (101) layers, 3.3 Å apart.", "This is the lowest state found from seven collinear starts. The list's distances and energies, per Os, are from rougher runs with fewer k-points, on the structure relaxed from parallel spins. With the full k-points, and relaxed only where that promised a gain, this state lies 40 meV per Os below parallel spins. Relaxing this order promised next to no gain, so its structure is the one to which the parallel start relaxed. The list leaves out further states, from −13.4 up.", "Without a U, the gap in r²SCAN of a compound with moments on an open d shell can be several times too narrow."]}}